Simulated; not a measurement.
{"material": "Fd-3m LiZn(111) on P4mm PbTiO₃(100)", "family": "metals on semiconductors and insulators", "design": {"substrate": "PbTiO3", "film": "LiZn", "fit": 1}, "method": "One abrupt interface between two stoichiometric slabs in vacuum, at 0 K, with the film strained to the substrate. Indices are on the axes of each space group's standard setting. Each crystal was relaxed beforehand in r²SCAN+rVV10 in VASP. The learned potential PET-MAD ranked its faces and endings, and with D3 chose the arrangement, and but for magnetic metals and some other magnets set the film's thinning and inner displacements and each slab's far face, which DFT holds as they are. r²SCAN+rVV10 in our DFT code (PAW, 480 eV, dipole correction) relaxed up to 6 Å on each side of the interface, and the same atoms of each slab alone, for up to three pairs of endings. The values are those of the pair with the highest work of separation less the cost of its two cuts, which is the potential's less what the bare slabs gain in DFT. Band edges are those of the unstrained bulk crystals in HSE06, plus any spin–orbit shift from r²SCAN in VASP, lined up by the atoms' potentials in each slab's middle, and followed to the interface along any field there.", "check_against_measurements": {"summary": "The barriers were compared with published measurements on 249 pairs, whatever face was measured and with a pair's two barriers related by its measured gap, and were 0.45 eV off for electrons and 0.53 for holes (root mean square), with the largest misses on wide gaps. Their differences between two substrates under one metal beat predicting none, though for electrons only narrowly without the gaps of over 5 eV, but those between two metals on one substrate didn't: they were 0.44 eV off against 0.38, though 70% of those measured at 0.2 eV or more had the right sign. The works were compared with those of 62 pairs, mostly from liquid drops on ceramics or glass and then raised by 28% (the median by which the solid metals' calculated surface energies exceed their liquids' measured surface tensions), and were 0.76 J/m² too high on average, most of all on nitrides, SiC and diamond, and their differences were worse than predicting none (1.04 against 0.54 J/m²). The dipole is unchecked. Where two metals' barriers were calculated to differ by 0.65 eV or more, the measured difference was typically a third of that, so a ranking of metals is the calculation's, and may not hold in real contacts. The 25 electron barriers that were calculated at 0.6 eV or less, with 1.5 eV or more for holes, were 0.5 eV too low on average. About a fifth of the library was added after this comparison: most of its magnets, ordered alloys and semimetals, every crystal of over 24 atoms, and those with Pr, Nd or a noble gas. Eleven electron barriers with those metals, seven of them Cr's, were then 0.77 eV off, or 0.43 without Cr on BN, which was 2.2 eV too low. Three more were stopped unfinished.", "properties": {"electron barrier": {"bar": "missed, with an error in a change of substrate of 0.63 eV, against a bar of 0.40 and 1.31 for predicting no change", "least_change_taken_as_resolved": "0.65 eV"}, "hole barrier": {"bar": "missed, with an error in a change of substrate of 0.80 eV, against a bar of 0.40 and 1.71 for predicting no change", "least_change_taken_as_resolved": "0.8 eV"}}, "failed": {"a barrier's change between two metals on one substrate": "an error of 0.44 eV, against a bar of 0.40 and 0.38 for predicting no change", "work of separation": "an error in a change of 1.04 J/m², against a bar of 0.45 and 0.54 for predicting no change"}}, "known_limit": "Against measurements of liquid metals on crystals with a gap, this method's works of separation did worse than predicting no change. They are those of ideal, clean faces, and can be many times the measured ones, above all on diamond, SiC and nitrides.", "warnings": ["Nothing tests how far the two crystals would react in time, or whether this interface could be grown. Other faces, endings or oxygen contents can give very different values."], "caution": "Some of these results are doubtful; see the notes after them.", "substrate": {"formula": "PbTiO3", "space_group": "P4mm", "lattice_lengths_A": [3.895, 3.895, 4.133], "face": "(100)", "cells_in_the_ending": 1, "outer_planes_before_relaxing": "TiO₂, PbO at 1.9 Å", "on_the_relaxed_bare_face": "each element's outermost atom lies at a depth of 0.0 Å for O, 0.2 Å for Ti and 1.8 Å for Pb", "hse06_gap_eV": 2.86, "r2scan_rvv10_gap_without_spin_orbit_coupling_eV": 2.0, "spin_orbit_coupling_included": true, "bare_ionisation_energy_eV": 6.14, "bare_electron_affinity_eV": 3.28}, "film": {"formula": "LiZn", "space_group": "Fd-3m", "lattice_lengths_A": [6.076, 6.076, 6.076], "face": "(111)", "cells_in_the_ending": 1, "outer_planes_before_relaxing": "Li, Zn at 0.9 Å, Zn at 1.8 Å, Li at 2.6 Å", "on_the_relaxed_bare_face": "each element's outermost atom lies at a depth of 0.0 Å for Li and 1.2 Å for Zn", "note": "The lattice lengths are the unstrained crystal's, and the bare levels the strained film's.", "bare_work_function_eV": 2.96}, "fit": "2 cells of LiZn(111) on 2 of PbTiO₃(100), with [10-1] along [001], in 32.2 Å² and 82 atoms; the film is strained by +4.7% and −3.8% in the plane and +0.4% along its normal", "values": {"electron_barrier_eV": 0.28, "hole_barrier_eV": 2.58, "work_of_separation_J_per_m2": 1.63, "shortest_distance_across_A": 1.99, "interface_dipole_eV": -0.6}, "standard_errors": {"electron_barrier_eV": 0.2, "hole_barrier_eV": 0.2, "interface_dipole_eV": 0.2}, "definitions": {"electron_barrier_eV": "The substrate's conduction edge less the Fermi level.", "hole_barrier_eV": "The Fermi level less the substrate's valence edge.", "work_of_separation_J_per_m2": "The energy to part the interface into two relaxed slabs, with the film still strained.", "shortest_distance_across_A": "The shortest distance between an atom of the substrate and one of the film.", "interface_dipole_eV": "How far joining raises the film's levels against the substrate's, from where a common vacuum level puts them.", "standard_errors": "Rough allowances for tied endings, a field in a slab, charge in r²SCAN's bands or a semimetal's gap on the k-mesh. They aren't statistical, and leave out the method's own error."}, "search": ["the learned potential PET-MAD, with D3's dispersion, relaxed 32 placings of 2 pairs of endings, and has a work of separation of 1.74 J/m² for this one", "PbTiO₃ ends, before relaxing and in one cell of its face, in TiO₂, PbO at 1.9 Å", "LiZn ends, before relaxing and in one cell of its face, in Li, Zn at 0.9 Å, Zn at 1.8 Å, Li at 2.6 Å"], "other_endings": ["in the same DFT with PbTiO₃ ending in PbO, TiO₂ at 1.9 Å, which ranks 0.60 J/m² behind: electron barrier 0.60 eV, hole barrier 2.26 eV, dipole +0.09 eV and work of separation 1.04 J/m², with a bare ionisation energy of 5.13 eV for PbTiO₃ and Li–O nearest across (its joined cell's furthest atom, of Li, moved 2.27 Å; less sure, for a rearranged joined cell)"], "bonding": "shortest distance across 1.99 Å (Li–O, the film's atom first); contacts within 1.17 times their covalent radii and 0.7 Å of both atoms' shortest: Li–O 15.5 per nm² at 1.99–2.17 Å, Zn–Ti 3.1 per nm² at 2.84 Å", "structure": {"cell_A": [[0.0, 4.133, 0.0], [-7.791, 0.0, 0.0], [0.0, 0.0, 46.08]], "symbols": "Pb O Ti O O Pb O Ti O O Pb O Ti O O Pb O Ti O O Pb O Ti O O Pb O Ti O O Pb O Ti O O Pb O Ti O O Pb O Ti O O Pb O Ti O O Li Zn Zn Li Li Zn Zn Li Li Zn Zn Li Li Zn Zn Li Li Zn Zn Li Li Zn Zn Li Li Zn Zn Li Li Zn Zn Li", "substrate_atoms": 50, "positions_from_the_learned_potential_A": [[-3.89, 3.96, 6.93], [-1.95, 2.58, 6.92], [-1.94, 2.21, 8.77], [-1.95, 0.44, 8.78], [-3.9, 2.58, 8.8], [-3.89, 4.12, 10.8], [-1.95, 2.56, 10.77], [-1.95, 2.23, 12.71], [-1.95, 0.44, 12.71], [-3.9, 2.54, 12.71], [-3.9, 0.02, 14.65], [-1.95, 2.54, 14.65], [-1.95, 2.23, 16.6], [-1.95, 0.44, 16.6], [-3.9, 2.54, 16.6], [-3.9, 0.02, 18.55], [-1.95, 2.54, 18.55], [-1.94, 2.24, 20.46], [-1.95, 0.45, 20.51], [-3.9, 2.56, 20.52], [-3.95, 0.02, 22.32], [-1.96, 2.59, 22.42], [-1.96, 2.29, 24.27], [-1.93, 0.49, 24.43], [-3.87, 2.56, 24.53], [-7.78, 3.96, 6.93], [-5.85, 2.58, 6.92], [-5.84, 2.21, 8.77], [-5.85, 0.44, 8.78], [-0.0, 2.58, 8.8], [-7.78, 4.12, 10.8], [-5.85, 2.56, 10.77], [-5.84, 2.23, 12.71], [-5.84, 0.44, 12.71], [0.0, 2.54, 12.71], [0.0, 0.02, 14.65], [-5.84, 2.54, 14.65], [-5.84, 2.23, 16.6], [-5.84, 0.44, 16.6], [0.0, 2.54, 16.6], [0.0, 0.02, 18.55], [-5.84, 2.54, 18.55], [-5.85, 2.24, 20.49], [-5.83, 0.45, 20.54], [-7.78, 2.55, 20.53], [-7.75, 0.0, 22.4], [-5.83, 2.58, 22.51], [-5.84, 2.32, 24.53], [-5.8, 0.5, 24.72], [-0.01, 2.6, 24.45], [-1.25, 0.4, 39.16], [-7.67, 2.46, 37.97], [-6.31, 0.4, 37.49], [-1.07, 0.4, 36.48], [-7.49, 2.46, 35.47], [-6.13, 0.4, 34.75], [-0.87, 0.4, 33.85], [-7.36, 2.46, 32.97], [-6.07, 0.4, 32.09], [-0.87, 0.4, 31.21], [-7.3, 2.47, 30.3], [-5.89, 0.4, 29.51], [-0.61, 0.4, 28.53], [-7.1, 2.45, 27.62], [-5.75, 0.37, 26.98], [-3.71, 0.27, 25.28], [-5.15, 2.47, 39.16], [-3.78, 0.4, 37.97], [-2.41, 2.46, 37.49], [-4.97, 2.46, 36.48], [-3.59, 0.4, 35.47], [-2.23, 2.46, 34.75], [-4.77, 2.46, 33.85], [-3.47, 0.4, 32.97], [-2.17, 2.46, 32.09], [-4.77, 2.46, 31.21], [-3.41, 0.39, 30.43], [-2.07, 2.46, 29.66], [-4.58, 2.47, 28.36], [-3.19, 0.41, 27.92], [-1.87, 2.48, 27.23], [-0.26, 0.19, 25.49]], "relaxed_positions_A": [[-3.89, 3.96, 6.93], [-1.95, 2.58, 6.92], [-1.94, 2.21, 8.77], [-1.95, 0.44, 8.78], [-3.9, 2.58, 8.8], [-3.89, 4.12, 10.8], [-1.95, 2.56, 10.77], [-1.95, 2.23, 12.71], [-1.95, 0.44, 12.71], [-3.9, 2.54, 12.71], [-3.9, 0.02, 14.65], [-1.95, 2.54, 14.65], [-1.95, 2.23, 16.6], [-1.95, 0.44, 16.6], [-3.9, 2.54, 16.6], [-3.9, 0.02, 18.55], [-1.95, 2.54, 18.55], [-1.94, 2.25, 20.48], [-1.95, 0.45, 20.52], [-3.9, 2.56, 20.52], [-3.9, 0.01, 22.33], [-1.96, 2.59, 22.43], [-1.94, 2.26, 24.34], [-1.92, 0.46, 24.45], [-3.88, 2.54, 24.54], [-7.78, 3.96, 6.93], [-5.85, 2.58, 6.92], [-5.84, 2.21, 8.77], [-5.85, 0.44, 8.78], [-0.0, 2.58, 8.8], [-7.78, 4.12, 10.8], [-5.85, 2.56, 10.77], [-5.84, 2.23, 12.71], [-5.84, 0.44, 12.71], [0.0, 2.54, 12.71], [0.0, 0.02, 14.65], [-5.84, 2.54, 14.65], [-5.84, 2.23, 16.6], [-5.84, 0.44, 16.6], [0.0, 2.54, 16.6], [0.0, 0.02, 18.55], [-5.84, 2.54, 18.55], [-5.84, 2.25, 20.5], [-5.83, 0.45, 20.55], [-7.78, 2.56, 20.53], [-7.79, 0.0, 22.39], [-5.82, 2.54, 22.53], [-5.83, 2.3, 24.46], [-5.81, 0.48, 24.77], [0.01, 2.57, 24.46], [-1.32, 0.41, 39.21], [-7.74, 2.47, 38.01], [-6.37, 0.41, 37.53], [-1.14, 0.41, 36.53], [-7.56, 2.48, 35.51], [-6.2, 0.41, 34.79], [-0.94, 0.41, 33.9], [-7.43, 2.47, 33.02], [-6.14, 0.41, 32.14], [-0.94, 0.41, 31.26], [-7.32, 2.47, 30.37], [-5.93, 0.41, 29.57], [-0.7, 0.41, 28.6], [-7.15, 2.46, 27.72], [-5.74, 0.39, 27.01], [-3.72, 0.24, 25.3], [-5.21, 2.48, 39.21], [-3.85, 0.41, 38.01], [-2.48, 2.47, 37.53], [-5.04, 2.47, 36.53], [-3.66, 0.41, 35.51], [-2.3, 2.47, 34.79], [-4.84, 2.47, 33.9], [-3.54, 0.41, 33.02], [-2.24, 2.47, 32.14], [-4.83, 2.47, 31.26], [-3.42, 0.41, 30.49], [-2.09, 2.47, 29.66], [-4.64, 2.48, 28.46], [-3.25, 0.42, 27.97], [-1.95, 2.49, 27.17], [-0.23, 0.15, 25.49]], "largest_force_eV_per_A": 0.017}, "notes_on_the_results": {"warnings": ["The Fermi level has reached r²SCAN's own conduction band, whose carriers hold it back, so the barriers are less sure. The edges are read just behind the relaxed atoms.", "The joined cell has rearranged, moving an atom of Li in LiZn by 2.3 Å, and another search could end elsewhere."]}, "run_times": ["structure search with the learned potential PET-MAD and D3 (82 atoms): 234 s on 16 vCPUs (AMD EPYC).", "r²SCAN+rVV10 potentials and edges of a bulk crystal in our DFT code (5 atoms): 4 s on 16 vCPUs (AMD EPYC).", "HSE06 band edges of a bulk crystal in our DFT code (5 atoms): 10 s on 16 vCPUs (AMD EPYC).", "r²SCAN+rVV10 relaxation of a slab in our DFT code, 5 runs (32 to 82 atoms): 57 to 202 s each on 16 vCPUs (Intel Xeon).", "r²SCAN+rVV10 single point of a slab in our DFT code, 5 runs (32 to 82 atoms): 42 to 285 s each on 16 vCPUs (Intel Xeon)."]}